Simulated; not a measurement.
{"series": "Wet etching by HF₂⁻ with NH₄⁺, with 3 further water molecules: Si(OH)₃ bound to another Si through O", "what_changes": "the group that leaves", "about": "These values are gathered from the members' own records, and the series may have further members that aren't given here. A pair of members is compared in the methods that have both. The methods disagree on it if two put it in opposite orders, each by more than any stated margin, and it's otherwise too close to tell if one is within that margin. Signs are counted likewise. A percentage is null where the mean size is within the margin. Agreement between methods doesn't show that they're right.", "quantities": [{"quantity": "the free-energy barrier at 25 °C, in kJ/mol, as the largest rise from the separate reactants, their complex or an intermediate", "methods_and_checks": ["Each cluster is a free molecule, whose name gives the bond that breaks after a dash, or as atoms 1 and 2 of its SMILES, and one step's rate isn't a film's etch rate. The functionals' values are def2-TZVPD single points by PySCF 2.15.1, in SMD water unless another continuum is named, on B3LYP-D4's structures, which a learned potential proposed, and with B3LYP-D4's vibrations. Any CCSD(T) is Psi4 1.11's DLPNO, with MP2's correction to the basis limit and ωB97M-V's solvation. The separate reactants are the cluster alone, and the etchant with its waters, each at 1 mol/L but for water, which is pure. Every method's barrier is along the path whose top is the lowest found by ωB97M-V, though it may start from a minimum beside that path, and every method's highest free energy is on that same path, which needn't be the lowest by the other methods. These calculations missed their check against measurements. ωB97M-V's barriers are 13 kJ/mol (17%) off on average for molecules in water, and order 49 of 53 clearly different pairs rightly, but its differences are about as far off as the measured ones are large. Against films' etch rates it's 27 kJ/mol (30%) off for Si, Ge and their compounds, and 44 (54%) too low for metals' oxides. It orders only 24 of 35 clear pairs of films rightly, and wrongly makes nitride faster than silica in dilute HF, and Ge slower than Si in H₂O₂.", "The etchant's parts start together, and the cost of bringing them together from a dilute bath is left out."], "members": [{"member": "Si(OH)₃–OSiH₃", "note": "Associative. Its zero leaves out the coming together of HF₂⁻ and NH₄⁺ from a dilute bath, whose free energy is +11 kJ/mol by ωB97M-V at 1 mol/L, from three waters round each.", "ωB97M-V": 49.9}, {"member": "Si(OH)₃–OSi(OH)₃", "note": "Associative. Its zero leaves out the coming together of HF₂⁻ and NH₄⁺ from a dilute bath, whose free energy is +11 kJ/mol by ωB97M-V at 1 mol/L, from three waters round each.", "ωB97M-V": 36.7, "PBE0-D3(BJ)": 47.6, "r²SCAN-D4": 45.0, "LC-ωPBE-D3(BJ)": 43.4, "ωB97M-V in C-PCM": 39.7}]}, {"quantity": "the path's highest free energy above the separate reactants at 25 °C, in kJ/mol", "methods_and_checks": ["Each cluster is a free molecule, whose name gives the bond that breaks after a dash, or as atoms 1 and 2 of its SMILES, and one step's rate isn't a film's etch rate. The functionals' values are def2-TZVPD single points by PySCF 2.15.1, in SMD water unless another continuum is named, on B3LYP-D4's structures, which a learned potential proposed, and with B3LYP-D4's vibrations. Any CCSD(T) is Psi4 1.11's DLPNO, with MP2's correction to the basis limit and ωB97M-V's solvation. The separate reactants are the cluster alone, and the etchant with its waters, each at 1 mol/L but for water, which is pure. Every method's barrier is along the path whose top is the lowest found by ωB97M-V, though it may start from a minimum beside that path, and every method's highest free energy is on that same path, which needn't be the lowest by the other methods. These calculations missed their check against measurements. ωB97M-V's barriers are 13 kJ/mol (17%) off on average for molecules in water, and order 49 of 53 clearly different pairs rightly, but its differences are about as far off as the measured ones are large. Against films' etch rates it's 27 kJ/mol (30%) off for Si, Ge and their compounds, and 44 (54%) too low for metals' oxides. It orders only 24 of 35 clear pairs of films rightly, and wrongly makes nitride faster than silica in dilute HF, and Ge slower than Si in H₂O₂.", "The etchant's parts start together, and the cost of bringing them together from a dilute bath is left out."], "members": [{"member": "Si(OH)₃–OSiH₃", "ωB97M-V": 49.9}, {"member": "Si(OH)₃–OSi(OH)₃", "ωB97M-V": 35.3, "PBE0-D3(BJ)": 38.2, "r²SCAN-D4": 33.2, "LC-ωPBE-D3(BJ)": 43.4, "ωB97M-V in C-PCM": 36.1}]}]}